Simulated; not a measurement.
{"subject": "Segregation of H to the Σ3 (111)[1-10] symmetric tilt boundary of Cu (fcc)", "series": ["Guests at the Σ3 (111)[1-10] symmetric tilt boundary of Cu (fcc), in which the guest changes", "H at the grain boundaries of Cu (fcc), in which the boundary changes", "H at the Σ3 (111)[1-10] symmetric tilt boundary of fcc metals, in which the host changes"], "method": "Plane-wave PAW r²SCAN, at a cutoff of 510 eV, with no spin–orbit coupling, zero-point energy or entropy. The periodic cell has 144 sites and one guest for every 0.66 nm² of the boundary, 8.8 Å from its images. Its size is fixed, and its second boundary, whose atoms are held, is 12.4 Å away. The learned potential PET-MAD proposed forms at the boundary from 33 starts. r²SCAN relaxed 6 of those forms, mostly the likeliest to be lowest. The perfect crystal, in a cell of 108 sites, was searched likewise. The starts had the guest both on sites and in holes, and an atom that it replaces goes to the perfect crystal. A guest beside a vacancy wasn't tried, and a large one may lie lower there. Relaxations ran to 0.015 eV/Å, looser than the program's default, on 6 k-points with a Gaussian smearing of 0.25 eV. Each energy is a single point on 35 k-points, at a smearing of 0.15 eV, with a search for lower electronic states, extrapolated to no smearing. In those the program solves a few k-points and interpolates to the rest, which isn't its default, and the search's trials take a coarser mesh. The other cells' meshes are about as dense. The other methods are such single points on r²SCAN's lowest structures, scaled to their own volume of Cu: PBEsol (480 eV, lengths × 0.9964) and RPBE (480 eV, lengths × 1.0269). Neighbours are an element's atoms up to 1.25 times as far as its nearest. A segregation energy is a form's energy less that of the guest's lowest form in the perfect crystal, so a negative one means that the boundary binds it. Whether the guest would dissolve or precipitate isn't tested.", "known_errors": "In our tests on 14 cases in metals, twice the area moved the lowest segregation energy by 0.04 eV on average (6% of the mean size, and at most 0.20 eV), and the change in the work of separation by 0.05 eV on average (5% of the mean size, and at most 0.39 eV). Harder searches on other potentials found a form over 0.05 eV lower, in the bulk or at the boundary, in none of 40 random cases, and on the faces in 1 of 40.", "lab_check": "This sort missed its lab check, of segregation energies in metals. Differences between guests' enthalpies in one metal were off by 0.43 eV, or 139% of their measured size. The median of three of our higher-energy boundaries stood for a polycrystal. Ours is the lowest site's energy at 0 K, while a measurement is made hot, and averages over many sites.", "clean_boundary": {"method": "r²SCAN", "crystal": "fcc", "sigma": 3, "disorientation_deg": 60.0, "energy_J_m2": 0.024, "excess_volume_A": -0.0, "work_of_separation_J_m2": 3.15, "roomiest_hole_radius_A": 1.79, "roomiest_hole_radius_in_the_bulk_A": 1.79, "repeat_in_coincidence_cells": 1, "found_by": "A search of 3,379 trials on interatomic potentials, ranked by the learned PET-MAD, varied the grains' slide, the boundary's number of atoms and its repeat, at the crystal's composition. r²SCAN relaxed the lowest candidates, and this is the lowest of those that ended soundly, or the simplest that ties with it."}, "in_the_perfect_crystal": [{"form": "interstitial", "r²SCAN": {"nearest_site_of_the_clean_cell_A": 1.79, "guest_to_neighbours_A": {"Cu": [1.83, 1.83, 1.83, 1.83, 1.83, 1.83]}, "guest_Voronoi_volume_A3": 6.1, "largest_move_of_the_host_A": 0.04, "guest_Bader_charge_e": -0.28}}, {"form": "interstitial", "r²SCAN": {"nearest_site_of_the_clean_cell_A": 1.55, "guest_to_neighbours_A": {"Cu": [1.64, 1.64, 1.64, 1.64]}, "guest_Voronoi_volume_A3": 7.0, "largest_move_of_the_host_A": 0.09, "guest_Bader_charge_e": -0.3, "above_the_lowest_eV": 0.21}}], "at_the_boundary": [{"form": "interstitial, 1.0 Å from the plane", "such_places_per_nm2": 36.13, "r²SCAN": {"nearest_site_of_the_clean_cell_A": 1.75, "guest_to_neighbours_A": {"Cu": [1.82, 1.82, 1.83, 1.83, 1.83, 1.84]}, "guest_Voronoi_volume_A3": 6.1, "largest_move_of_the_host_A": 0.07, "guest_Bader_charge_e": -0.28, "segregation_energy_eV": -0.01}}, {"form": "interstitial, 3.1 Å from the plane", "such_places_per_nm2": 36.13, "r²SCAN": {"nearest_site_of_the_clean_cell_A": 1.76, "guest_to_neighbours_A": {"Cu": [1.82, 1.82, 1.83, 1.83, 1.83, 1.83]}, "guest_Voronoi_volume_A3": 6.1, "largest_move_of_the_host_A": 0.07, "guest_Bader_charge_e": -0.28, "segregation_energy_eV": 0.01}}, {"form": "interstitial, 1.5 Å from the plane", "such_places_per_nm2": 36.13, "r²SCAN": {"nearest_site_of_the_clean_cell_A": 1.53, "guest_to_neighbours_A": {"Cu": [1.64, 1.64, 1.64, 1.64]}, "guest_Voronoi_volume_A3": 7.0, "largest_move_of_the_host_A": 0.11, "guest_Bader_charge_e": -0.3, "segregation_energy_eV": 0.21}}, {"form": "interstitial, 0.5 Å from the plane", "such_places_per_nm2": 36.13, "r²SCAN": {"nearest_site_of_the_clean_cell_A": 1.53, "guest_to_neighbours_A": {"Cu": [1.64, 1.64, 1.64, 1.64]}, "guest_Voronoi_volume_A3": 6.8, "largest_move_of_the_host_A": 0.11, "guest_Bader_charge_e": -0.3, "segregation_energy_eV": 0.22}}, {"form": "interstitial, 2.6 Å from the plane", "such_places_per_nm2": 36.13, "r²SCAN": {"nearest_site_of_the_clean_cell_A": 1.53, "guest_to_neighbours_A": {"Cu": [1.64, 1.64, 1.64, 1.64]}, "guest_Voronoi_volume_A3": 7.0, "largest_move_of_the_host_A": 0.11, "guest_Bader_charge_e": -0.3, "segregation_energy_eV": 0.22}}, {"form": "off its site, 3.0 Å from the plane, with one Cu site left empty 1.7 Å away", "such_places_per_nm2": 36.13, "r²SCAN": {"site_without_the_guest": {"neighbours": "12 Cu at a mean 2.53 Å", "Voronoi_volume_A3": 11.4}, "guest_off_that_site_A": 1.7, "guest_to_neighbours_A": {"Cu": [1.8, 1.8, 1.8, 1.8, 1.88]}, "guest_Voronoi_volume_A3": 8.7, "largest_move_of_the_host_A": 0.06, "guest_Bader_charge_e": -0.27, "segregation_energy_eV": 0.89}}], "lowest_form": {"segregation_energy_eV": {"r²SCAN": -0.01, "PBEsol": -0.01, "RPBE": 0.0}, "agreement": "In r²SCAN, PBEsol and RPBE the value is within 0.05 eV of zero."}, "cohesion": {"method": "The cell is parted at the weakest cut that was found for the clean boundary (others may be as weak) by 13 Å of vacuum, with a dipole correction, and relaxed. The change in the work of separation is the guest's energy on the faces less that in its lowest form at the boundary (Rice and Wang's measure), so a positive one strengthens it and a negative one embrittles it. This is ideal brittle parting, with no plasticity, and it matters only as far as the guest gathers there. r²SCAN relaxed 2 of the potential's forms on the faces.", "lab_check": "This sort passed its lab check, of the sign of a guest's effect on cohesion in metals. Most of those measurements are loose, and the size of the change is unchecked.", "with_the_guest_in_its_lowest_form_on_or_just_under_either_face": {"form": "added, 1.0 Å beyond the outermost plane of a face", "r²SCAN": {"guest_to_neighbours_A": {"Cu": [1.73, 1.73, 1.73]}, "largest_move_of_the_host_A": 0.06, "guest_Bader_charge_e": -0.31, "change_in_work_function_eV": -0.02, "segregation_energy_eV": -0.76}, "change_in_work_of_separation_eV_per_guest": {"r²SCAN": -0.76, "PBEsol": -0.67, "RPBE": -0.65}, "at_this_coverage": {"r²SCAN": {"J_m2": -0.18, "percent_of_the_clean_work": -5.8}}, "agreement": "The methods agree on the sign. In r²SCAN, PBEsol and RPBE it lowers the work of separation of the boundary. They span 0.11 eV, or 14% of the largest."}, "with_the_guest_left_where_that_cut_finds_it": "the same form"}, "structure": {"about": "The lowest form at the boundary, relaxed in r²SCAN, in Å, from the guest outwards. The boundary is normal to z.", "cell": [[7.585, -4.379, 0.0], [7.585, 4.379, 0.0], [0.0, 0.0, 24.772]], "atoms": "H 0.00 0.00 0.00; Cu 0.00 -1.49 1.05; Cu 1.29 0.75 1.05; Cu -1.30 0.75 1.05; Cu -1.29 -0.75 -1.07; Cu 0.00 1.49 -1.07; Cu 1.29 -0.75 -1.07; Cu 2.54 -1.47 1.03; Cu -2.55 -1.47 1.03; Cu 0.00 2.94 1.03; Cu -2.54 1.47 -1.05; Cu 0.00 -2.94 -1.05; Cu 2.55 1.47 -1.05; Cu 0.01 0.00 -3.13; Cu -1.26 -0.73 3.10; Cu 0.00 1.46 3.10; Cu 1.27 -0.73 3.10; Cu 1.26 -3.65 1.02; Cu 3.79 0.73 1.02; Cu -3.79 -0.73 -1.05; Cu -1.27 3.65 -1.05; Cu -3.80 0.73 1.02; Cu 1.27 3.65 -1.05; Cu -2.52 -2.92 -1.05; Cu 3.79 -0.73 -1.05; Cu -1.26 2.18 -3.12; Cu -2.52 0.00 -3.12; Cu 1.28 2.18 -3.12; Cu -1.25 -2.20 -3.12; Cu 1.27 -2.20 -3.12; Cu 2.54 0.00 -3.12; Cu -2.53 1.46 3.10; Cu 0.00 -2.92 3.10; Cu 2.54 1.46 3.10; Cu -3.79 -0.73 3.10; Cu -1.26 3.65 3.10; Cu -2.52 -2.92 3.10; Cu 1.27 3.65 3.10; Cu 3.80 -0.73 3.10; Cu 0.01 0.00 5.16; Cu 5.06 -1.46 1.02; Cu 0.01 4.37 -3.11; Cu -3.78 -2.19 -3.11; Cu -5.06 -1.46 1.02; Cu -5.06 1.46 -1.05; Cu -3.79 2.19 -3.12; Cu -1.25 0.72 -5.18; Cu 1.28 0.72 -5.18; Cu 0.01 -1.47 -5.18; Cu -2.52 0.00 5.16; Cu -1.26 2.18 5.16; Cu -1.25 -2.20 5.16; Cu 1.27 2.18 5.16; Cu 1.27 -2.20 5.16; Cu 2.54 0.00 5.16; Cu -5.05 0.00 -3.11; Cu 0.01 2.91 -5.18; Cu -2.52 -1.47 -5.18; Cu 5.06 0.00 -3.11; Cu 2.54 -1.47 -5.18; Cu -5.06 1.46 3.10; Cu 6.31 0.73 1.02; Cu -2.52 2.91 -5.18; Cu -3.78 0.72 -5.18; Cu 3.80 0.72 -5.18; Cu -3.79 2.19 5.16; Cu -3.78 -2.19 5.16; Cu 0.01 4.37 5.16; Cu -5.05 0.00 5.16; Cu 5.07 0.00 5.16; Cu -1.25 0.72 7.22; Cu 0.01 -1.47 7.22; Cu 1.28 0.72 7.22; Cu -5.04 -1.47 -5.18; Cu -1.25 -0.74 -7.24; Cu 0.02 1.45 -7.24; Cu 1.28 -0.74 -7.24; Cu -2.52 -1.47 7.22; Cu 0.01 2.91 7.22; Cu 2.54 -1.47 7.22; Cu -2.51 1.45 -7.24; Cu 2.55 1.45 -7.24; Cu 0.02 -2.93 -7.24; Cu -3.78 0.72 7.22; Cu -2.52 2.91 7.22; Cu -6.31 0.72 -5.18; Cu 3.81 0.72 7.22; Cu -1.25 3.64 -7.24; Cu -3.78 -0.74 -7.24; Cu 1.28 3.64 -7.24; Cu 6.33 0.72 -5.18; Cu 3.81 -0.74 -7.24; Cu -5.04 -1.47 7.22; Cu -5.04 1.45 -7.24; Cu 5.07 1.45 -7.24; Cu 0.02 -0.01 -9.30; Cu -1.25 -0.74 9.28; Cu 0.02 1.45 9.28; Cu 1.28 -0.74 9.28; Cu -6.31 0.72 7.22; Cu 6.33 0.72 7.22; Cu -2.51 -0.01 -9.30; Cu -1.24 2.18 -9.30; Cu -1.24 -2.20 -9.30; Cu 1.29 2.18 -9.30; Cu 1.29 -2.20 -9.30; Cu 2.55 -0.01 -9.30; Cu -2.51 1.45 9.28; Cu 0.02 -2.93 9.28; Cu 2.54 1.45 9.28; Cu -3.78 -0.74 9.28; Cu -1.25 3.64 9.28; Cu -2.51 -2.93 9.28; Cu 3.81 -0.74 9.28; Cu -3.77 2.18 -9.30; Cu 0.02 4.37 -9.30; Cu -3.77 -2.20 -9.30; Cu -5.04 -0.01 -9.30; Cu 5.08 -0.01 -9.30; Cu -5.04 1.45 9.28; Cu -6.30 -0.74 9.28; Cu 0.02 -0.01 11.34; Cu -1.24 0.71 -11.37; Cu 1.29 0.71 -11.37; Cu 0.03 -1.48 -11.37; Cu -2.51 -0.01 11.34; Cu -1.24 2.18 11.34; Cu -1.24 -2.20 11.34; Cu 1.29 2.18 11.34; Cu 1.28 -2.20 11.34; Cu 2.55 -0.01 11.34; Cu 0.03 2.90 -11.37; Cu -2.50 -1.48 -11.37; Cu 2.56 -1.48 -11.37; Cu -3.76 0.71 -11.37; Cu -2.50 2.90 -11.37; Cu -1.24 -3.67 -11.37; Cu 3.82 0.71 -11.37; Cu -3.77 2.18 11.34; Cu -3.77 -2.20 11.34; Cu 0.02 4.37 11.34; Cu -5.04 -0.01 11.34; Cu 5.08 -0.01 11.34; Cu -5.03 -1.48 -11.37; Cu -6.29 0.71 -11.37"}, "run_times": ["relaxations with the learned potential PET-MAD, which propose the guest's sites, 3 runs (108 to 144 atoms): 102 to 265 s each on 16 vCPUs (AMD EPYC).", "r²SCAN relaxation, 4 runs (108 to 109 atoms): 88 to 108 s each on 8 vCPUs (AMD EPYC).", "r²SCAN single point, with a search for lower electronic states, in the DFT code, 9 runs (108 to 145 atoms): 36 to 88 s each on one H200.", "r²SCAN single point, with a search for lower electronic states, in the DFT code, 2 runs (109 atoms): 390 to 593 s each on 16 vCPUs (AMD EPYC, Intel Xeon).", "PBEsol stresses of the perfect crystal, for its lattice, in the DFT code (1 atoms): 4 s on 16 vCPUs (AMD EPYC).", "PBEsol single point, with a search for lower electronic states, in the DFT code, 6 runs (108 to 145 atoms): 22 to 40 s each on one H200.", "RPBE stresses of the perfect crystal, for its lattice, in the DFT code (1 atoms): 5 s on 16 vCPUs (AMD EPYC).", "RPBE single point, with a search for lower electronic states, in the DFT code, 4 runs (109 to 145 atoms): 28 to 43 s each on one H200.", "RPBE single point, with a search for lower electronic states, in the DFT code, 2 runs (108 to 144 atoms): 28 to 30 s each on one H100.", "r²SCAN relaxation, 3 runs (144 to 145 atoms): 12 to 16 s each on one H100.", "r²SCAN relaxation, 6 runs (144 to 145 atoms): 146 to 206 s each on 16 vCPUs (AMD EPYC).", "r²SCAN relaxation, 3 runs (144 to 145 atoms): 11 to 14 s each on one H200.", "r²SCAN single point, with a search for lower electronic states, in the DFT code, 2 runs (144 to 145 atoms): 73 to 74 s each on one H100."]}